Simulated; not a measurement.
{"series": "The ideal strength of hcp crystals in tension along [1 0 -1 0]", "what_changes": "the crystal", "about": "These values are gathered from the members' own records, and the series may have further members that aren't given here. A pair of members is compared in the methods that have both. The methods disagree on it if two put it in opposite orders, each by more than any stated margin, and it's otherwise too close to tell if one is within that margin. Signs are counted likewise. A percentage is null where the mean size is within the margin. Agreement between methods doesn't show that they're right.", "quantities": [{"quantity": "the peak stress, in GPa", "methods_and_checks": ["The ideal strength is the first peak of the true stress against the engineering strain, along a path that keeps the cell's periodicity and the symmetry that the load leaves. It is an upper bound for a crystal with no defects, and real ones usually fail far below it. Each functional followed its own path in VASP 6.6.1 (a patched build). On the cases calculated so far, the main method missed its check against published measurements, most of them taken from abstracts or at second hand: the limit in tension should be at least the strength of the best whiskers, nanowires and sheets, and was 2.4 times that at the median of 31 axes. But it was over 10% below in 5, mostly fcc metals along [1 1 0], whose measurements are themselves doubtful. Over all, the order was right in 84% of the pairs whose measurements differ by over 30%."], "members": [{"member": "hcp Be", "r2SCAN": 32.7, "PBEsol": 31.7, "RPBE": 28.8}, {"member": "hcp Ti", "note": "In r²SCAN this structure is unstable, or nearly so, even with no load: its lowest phonon is 0.85i THz at q = (0.667, -0.333, 0.5), and its stiffness's least eigenvalue 52 GPa. So the values are those of a crystal that may distort only as far as its cell and symmetry allow. At the highest stress, r²SCAN has a state with moments of up to 0.14 μB that is 0.9 meV an atom lower. On the same structure its stress is about 11.7 GPa, against 12.4 without spin. Ti's strength depends on the smearing. In a test of one shear in PBEsol, raising that from 0.2 to 0.35 eV lowered the peak by 8%. Real hcp Ti is stable, but its calculated phonon at H is slightly imaginary. ", "r2SCAN": 12.4, "PBEsol": 11.9, "RPBE": 11.2}, {"member": "hcp Co", "note": "In PBEsol the path becomes unstable at about 10.4% strain and 24.1 GPa, which is 77% of its highest stress, by a long elastic wave that runs along about (1, 0, 0) in x, y and z and moves the atoms along (0, 0, 1). Beyond that the crystal would leave this path. It may fail there, or turn into a less symmetric form that carries more, which wasn't followed. r²SCAN wrongly puts hcp Co 33 meV an atom above fcc, and in it the basal planes gain about 4 meV an atom by pairing up, even with no load. Where the load's symmetry allows, its path falls into that form, so an early peak of its own is probably the functional's fault.", "PBEsol": 31.5, "r2SCAN": 23.8, "RPBE": 24.7}, {"member": "hcp Zr", "note": "In r²SCAN the path becomes unstable at about 4.8% strain and 4.85 GPa, which is 45% of its highest stress, by a soft phonon at q = (0.625, -0.25, 0.5). Beyond that the crystal would leave this path. It may fail there, or turn into a less symmetric form that carries more, which wasn't followed.", "r2SCAN": 10.8, "PBEsol": 10.4, "RPBE": 9.74}, {"member": "hcp Ru", "r2SCAN": 40.5, "PBEsol": 42.7, "RPBE": 36.2}, {"member": "hcp Hf", "note": "In r²SCAN the path becomes unstable at about 6.3% strain and 8.23 GPa, which is 59% of its highest stress, by a soft phonon at q = (0.625, -0.25, 0.5). Beyond that the crystal would leave this path. It may fail there, or turn into a less symmetric form that carries more, which wasn't followed.", "r2SCAN": 13.9, "PBEsol": 12.8, "RPBE": 11.9}, {"member": "hcp Re", "note": "In r²SCAN this structure is unstable, or nearly so, even with no load: its lowest phonon is 0.86i THz at q = (0.667, -0.333, 0.5), and its stiffness's least eigenvalue 165 GPa. So the values are those of a crystal that may distort only as far as its cell and symmetry allow. The real crystal is stable. ", "r2SCAN": 47.9, "PBEsol": 48.5, "RPBE": 43.5}, {"member": "hcp Os", "note": "In r²SCAN the path becomes unstable at about 13.7% strain and 51.8 GPa, which is 98% of its highest stress, by a soft phonon at q = (0.625, -0.25, 0.5). Beyond that the crystal would leave this path. It may fail there, or turn into a less symmetric form that carries more, which wasn't followed.", "r2SCAN": 53.1, "PBEsol": 54.0, "RPBE": 47.6}], "agreement": {"margin": 0.2, "all methods": {"on_each_member's_sign": {"agree": 8, "disagree": 0}, "on_each_pair's_order": {"agree": 27, "disagree": 0, "too_close_to_tell": 1}}, "PBEsol against r2SCAN": {"on_each_member's_sign": {"agree": 8, "disagree": 0}, "on_each_pair's_order": {"agree": 27, "disagree": 0, "too_close_to_tell": 1}, "mean_difference": 1.05, "mean_absolute_difference_as_percent_of_the_mean_size": 6.1, "mean_absolute_difference_in_changes_between_members_as_percent_of_their_mean_size": 14.7}, "RPBE against r2SCAN": {"on_each_member's_sign": {"agree": 8, "disagree": 0}, "on_each_pair's_order": {"agree": 28, "disagree": 0}, "mean_difference": -2.68, "mean_absolute_difference_as_percent_of_the_mean_size": 9.9, "mean_absolute_difference_in_changes_between_members_as_percent_of_their_mean_size": 12.9}}}, {"quantity": "the strain at the peak, in per cent", "methods_and_checks": ["The ideal strength is the first peak of the true stress against the engineering strain, along a path that keeps the cell's periodicity and the symmetry that the load leaves. It is an upper bound for a crystal with no defects, and real ones usually fail far below it. Each functional followed its own path in VASP 6.6.1 (a patched build). On the cases calculated so far, the main method missed its check against published measurements, most of them taken from abstracts or at second hand: the limit in tension should be at least the strength of the best whiskers, nanowires and sheets, and was 2.4 times that at the median of 31 axes. But it was over 10% below in 5, mostly fcc metals along [1 1 0], whose measurements are themselves doubtful. Over all, the order was right in 84% of the pairs whose measurements differ by over 30%."], "members": [{"member": "hcp Be", "r2SCAN": 20.0, "PBEsol": 20.0, "RPBE": 20.0}, {"member": "hcp Ti", "note": "In r²SCAN this structure is unstable, or nearly so, even with no load: its lowest phonon is 0.85i THz at q = (0.667, -0.333, 0.5), and its stiffness's least eigenvalue 52 GPa. So the values are those of a crystal that may distort only as far as its cell and symmetry allow. At the highest stress, r²SCAN has a state with moments of up to 0.14 μB that is 0.9 meV an atom lower. On the same structure its stress is about 11.7 GPa, against 12.4 without spin. Ti's strength depends on the smearing. In a test of one shear in PBEsol, raising that from 0.2 to 0.35 eV lowered the peak by 8%. Real hcp Ti is stable, but its calculated phonon at H is slightly imaginary. ", "r2SCAN": 20.0, "PBEsol": 20.0, "RPBE": 20.0}, {"member": "hcp Co", "note": "In PBEsol the path becomes unstable at about 10.4% strain and 24.1 GPa, which is 77% of its highest stress, by a long elastic wave that runs along about (1, 0, 0) in x, y and z and moves the atoms along (0, 0, 1). Beyond that the crystal would leave this path. It may fail there, or turn into a less symmetric form that carries more, which wasn't followed. r²SCAN wrongly puts hcp Co 33 meV an atom above fcc, and in it the basal planes gain about 4 meV an atom by pairing up, even with no load. Where the load's symmetry allows, its path falls into that form, so an early peak of its own is probably the functional's fault.", "PBEsol": 22.5, "r2SCAN": 22.5, "RPBE": 25.0}, {"member": "hcp Zr", "note": "In r²SCAN the path becomes unstable at about 4.8% strain and 4.85 GPa, which is 45% of its highest stress, by a soft phonon at q = (0.625, -0.25, 0.5). Beyond that the crystal would leave this path. It may fail there, or turn into a less symmetric form that carries more, which wasn't followed.", "r2SCAN": 21.1, "PBEsol": 21.3, "RPBE": 21.5}, {"member": "hcp Ru", "r2SCAN": 15.0, "PBEsol": 16.2, "RPBE": 16.2}, {"member": "hcp Hf", "note": "In r²SCAN the path becomes unstable at about 6.3% strain and 8.23 GPa, which is 59% of its highest stress, by a soft phonon at q = (0.625, -0.25, 0.5). Beyond that the crystal would leave this path. It may fail there, or turn into a less symmetric form that carries more, which wasn't followed.", "r2SCAN": 22.5, "PBEsol": 22.5, "RPBE": 22.5}, {"member": "hcp Re", "note": "In r²SCAN this structure is unstable, or nearly so, even with no load: its lowest phonon is 0.86i THz at q = (0.667, -0.333, 0.5), and its stiffness's least eigenvalue 165 GPa. So the values are those of a crystal that may distort only as far as its cell and symmetry allow. The real crystal is stable. ", "r2SCAN": 25.0, "PBEsol": 22.5, "RPBE": 22.5}, {"member": "hcp Os", "note": "In r²SCAN the path becomes unstable at about 13.7% strain and 51.8 GPa, which is 98% of its highest stress, by a soft phonon at q = (0.625, -0.25, 0.5). Beyond that the crystal would leave this path. It may fail there, or turn into a less symmetric form that carries more, which wasn't followed.", "r2SCAN": 17.5, "PBEsol": 17.5, "RPBE": 16.2}], "agreement": {"margin": 2.0, "all methods": {"on_each_member's_sign": {"agree": 8, "disagree": 0}, "on_each_pair's_order": {"agree": 18, "disagree": 1, "too_close_to_tell": 9}}, "PBEsol against r2SCAN": {"on_each_member's_sign": {"agree": 8, "disagree": 0}, "on_each_pair's_order": {"agree": 18, "disagree": 0, "too_close_to_tell": 10}, "mean_difference": -0.138, "mean_absolute_difference_as_percent_of_the_mean_size": 2.4, "mean_absolute_difference_in_changes_between_members_as_percent_of_their_mean_size": 26.0}, "RPBE against r2SCAN": {"on_each_member's_sign": {"agree": 8, "disagree": 0}, "on_each_pair's_order": {"agree": 18, "disagree": 1, "too_close_to_tell": 9}, "mean_difference": 0.0375, "mean_absolute_difference_as_percent_of_the_mean_size": 4.8, "mean_absolute_difference_in_changes_between_members_as_percent_of_their_mean_size": 47.0}}}]}